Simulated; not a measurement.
{"formula": "V13Pd3", "space_group": "Amm2", "property": "orbital make-up of the electronic states", "method": {"name": "r²SCAN, with Löwdin's projections of the states", "program": "our DFT code", "known_error": "In our tests on 61 crystals, our DFT code and VASP agreed within 0.05 eV on a centre and 1 point on a share nine times in ten, but another choice of orbitals often changes a share by 10 to 60% of itself, and typically moves a centre by 0.1 eV, or by 0.3 for an early metal's d and 0.7 for a metal's p."}, "notes": ["Our DFT code projects the states on free atoms' orbitals, made orthogonal by Löwdin's method, and our own script averages over energy, so counts and shares are approximate.", "A shell's centre is the mean energy of the middle 80% of its filled states, over all its element's atoms, and its marks are the means around their 10% and 90% points. Its count includes its share of the bonds, so a formally empty shell has one too.", "Energies are from the Fermi level, and states are counted down to −12 eV, or −17 for V 3d. A shell may have gaps between its marks, so its centre is a mean and needn't be a level. Weight in a distant band can pull a mark far out, and the centre too.", "Densities of states are of both spins, and are converged to about 5%, except beside narrow peaks and in dips. Those at the Fermi level are averaged over about 0.1 eV, so beside a steep edge they take in its tail.", "The rest of the states lies in shells that aren't named, such as most elements' outer s, or in no orbital, as between the atoms. Most metals' empty p shells aren't projected on, so their neighbours' counts and shares take in part of that weight."], "caution": "The crystal's structure or ground state is in some doubt; see the notes after the results.", "structure": {"cell": {"a": 6.038, "b": 8.554, "c": 8.407}, "sites": [["V", "2a", 0, 0, 0], ["V", "2a", 0, 0, 0.4822], ["V", "2b", 0.5, 0, 0.0065], ["V", "4c", 0.245, 0, 0.2384], ["V", "4d", 0, 0.237, 0.242], ["V", "4e", 0.5, 0.2506, 0.2411], ["V", "8f", 0.243, 0.2467, 0.9957], ["Pd", "2b", 0.5, 0, 0.4818], ["Pd", "4c", 0.2425, 0, 0.7504]], "relaxed_in": "r²SCAN", "starting_structure": "a guess, made by putting other elements into another crystal's structure, and relaxing or resizing it with learned potentials"}, "values": {"filled_shells": {"V 3d": {"electrons_per_atom": 4.0, "centre_eV": -1.6, "lower_mark_eV": -3.6, "upper_mark_eV": -0.4}, "Pd 4d": {"electrons_per_atom": 9.1, "centre_eV": -4.18, "lower_mark_eV": -5.1, "upper_mark_eV": -2.2}}, "states_at_the_fermi_level_per_eV_per_atom": 0.82, "mean_states_per_eV_per_atom_in_ranges_from_the_fermi_level": {"−1.5 to 0 eV": 1.34, "−0.3 to 0 eV": 0.87, "0 to 0.3 eV": 0.94, "0 to 1.5 eV": 0.98}, "shares_at_the_fermi_level_percent": {"V 3d": 79, "Pd 4d": 7, "the rest": 14}, "states_at_the_fermi_level_per_eV_per_atom_of_its_element": {"V 3d": 0.79, "Pd 4d": 0.31}}, "ground_state": {"method": "r²SCAN", "program": "our DFT code", "energy_above_hull_meV_per_atom": 8, "magnetic_order": "antiferromagnetic"}, "notes_on_the_results": {"notes": ["Within 1.5 eV of the Fermi level the density of states, per eV and atom and averaged over about 0.1 eV, is highest (1.69) at −1.35 eV. It stays above half of that from −2.08 to −0.08 eV, which reaches beyond those 1.5 eV. Within 1.5 eV of the Fermi level it is lowest (0.82) at the Fermi level.", "The remaining notes are on the crystal's structure and ground state.", "DFT often gives a metal weak moments that the real one lacks, so this one's may not be real."]}, "run_times": {"this_property": ["Our DFT code, r²SCAN single point with density of states (32 atoms, 6×6×6 k-mesh, 11×11×11 k-mesh for the density of states, spin-polarised): 10 min on 16 vCPUs (AMD EPYC)."]}}